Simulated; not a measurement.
{"material": "Pm-3m PrCd(100) on P6₃mc PbI₂(0001) [4H polytype]", "family": "metals on semiconductors and insulators", "design": {"substrate": "PbI2", "film": "PrCd", "fit": 1}, "method": "One abrupt interface between two stoichiometric slabs in vacuum, at 0 K, with the film strained to the substrate. Indices are on the axes of each space group's standard setting. Each crystal was relaxed beforehand in r²SCAN+rVV10 in VASP. The learned potential PET-MAD ranked its faces and endings, and with D3 chose the arrangement, and but for magnetic metals and some other magnets set the film's thinning and inner displacements and each slab's far face, which DFT holds as they are. r²SCAN+rVV10 in our DFT code (PAW, 480 eV, dipole correction) relaxed up to 6 Å on each side of the interface, and the same atoms of each slab alone, for up to three pairs of endings. The values are those of the pair with the highest work of separation less the cost of its two cuts, which is the potential's less what the bare slabs gain in DFT. Band edges are those of the unstrained bulk crystals in HSE06, plus any spin–orbit shift, lined up by the atoms' potentials in each slab's middle, and followed to the interface along any field there. The spin–orbit shifts of PbI₂ are HSE06's own, on that build. They're how far the whole zone's edges move, against the mean potential, when the coupling is turned on.", "check_against_measurements": {"summary": "The barriers were compared with published measurements on 249 pairs, whatever face was measured and with a pair's two barriers related by its measured gap, and were 0.45 eV off for electrons and 0.53 for holes (root mean square), with the largest misses on wide gaps. Their differences between two substrates under one metal beat predicting none, though for electrons only narrowly without the gaps of over 5 eV, but those between two metals on one substrate didn't: they were 0.44 eV off against 0.38, though 70% of those measured at 0.2 eV or more had the right sign. The works were compared with those of 62 pairs, mostly from liquid drops on ceramics or glass and then raised by 28% (the median by which the solid metals' calculated surface energies exceed their liquids' measured surface tensions), and were 0.76 J/m² too high on average, most of all on nitrides, SiC and diamond, and their differences were worse than predicting none (1.04 against 0.54 J/m²). The dipole is unchecked. Where two metals' barriers were calculated to differ by 0.65 eV or more, the measured difference was typically a third of that, so a ranking of metals is the calculation's, and may not hold in real contacts. The 25 electron barriers that were calculated at 0.6 eV or less, with 1.5 eV or more for holes, were 0.5 eV too low on average. About a fifth of the library was added after this comparison: most of its magnets, ordered alloys and semimetals, every crystal of over 24 atoms, and those with Pr, Nd or a noble gas. Eleven electron barriers with those metals, seven of them Cr's, were then 0.77 eV off, or 0.43 without Cr on BN, which was 2.2 eV too low. Three more were stopped unfinished.", "properties": {"electron barrier": {"bar": "missed, with an error in a change of substrate of 0.63 eV, against a bar of 0.40 and 1.31 for predicting no change", "least_change_taken_as_resolved": "0.65 eV"}, "hole barrier": {"bar": "missed, with an error in a change of substrate of 0.80 eV, against a bar of 0.40 and 1.71 for predicting no change", "least_change_taken_as_resolved": "0.8 eV"}}, "failed": {"a barrier's change between two metals on one substrate": "an error of 0.44 eV, against a bar of 0.40 and 0.38 for predicting no change", "work of separation": "an error in a change of 1.04 J/m², against a bar of 0.45 and 0.54 for predicting no change"}}, "known_limit": "Against measurements of liquid metals on crystals with a gap, this method's works of separation did worse than predicting no change. They are those of ideal, clean faces, and can be many times the measured ones, above all on diamond, SiC and nitrides.", "warnings": ["The 4f electrons of Pr are held in the core, as for a trivalent atom, by pslibrary's PAW files with an added f projector that was set by agreement with VASP.", "Nothing tests how far the two crystals would react in time, or whether this interface could be grown. Other faces, endings or oxygen contents can give very different values."], "caution": "Some of these results are doubtful; see the notes after them.", "substrate": {"formula": "PbI2", "space_group": "P6_3mc", "lattice_lengths_A": [4.57, 4.57, 14.122], "face": "(0001)", "cells_in_the_ending": 1, "outer_planes_before_relaxing": "I, Pb at 1.9 Å", "on_the_relaxed_bare_face": "each element's outermost atom lies at a depth of 0.0 Å for I and 1.9 Å for Pb", "hse06_gap_eV": 2.05, "r2scan_rvv10_gap_without_spin_orbit_coupling_eV": 2.59, "spin_orbit_coupling_included": true, "bare_ionisation_energy_eV": 6.45, "bare_electron_affinity_eV": 4.4}, "film": {"formula": "PrCd", "space_group": "Pm-3m", "lattice_lengths_A": [3.85, 3.85, 3.85], "face": "(100)", "cells_in_the_ending": 1, "outer_planes_before_relaxing": "Pr, Cd at 1.9 Å", "on_the_relaxed_bare_face": "each element's outermost atom lies at a depth of 0.0 Å for Pr and 1.8 Å for Cd", "note": "The lattice lengths are the unstrained crystal's, and the bare levels the strained film's.", "bare_work_function_eV": 2.85}, "fit": "6 cells of PrCd(100) on 5 of PbI₂(0001), with [001] along [1-100], in 90.4 Å² and 96 atoms; the film is strained by +2.8% and −1.1% in the plane and −1.7% along its normal", "values": {"electron_barrier_eV": -0.04, "hole_barrier_eV": 2.09, "work_of_separation_J_per_m2": 1.28, "shortest_distance_across_A": 3.26, "interface_dipole_eV": -1.51}, "standard_errors": {}, "definitions": {"electron_barrier_eV": "The substrate's conduction edge less the Fermi level.", "hole_barrier_eV": "The Fermi level less the substrate's valence edge.", "work_of_separation_J_per_m2": "The energy to part the interface into two relaxed slabs, with the film still strained.", "shortest_distance_across_A": "The shortest distance between an atom of the substrate and one of the film.", "interface_dipole_eV": "How far joining raises the film's levels against the substrate's, from where a common vacuum level puts them."}, "search": ["the learned potential PET-MAD, with D3's dispersion, relaxed 32 placings of 2 pairs of endings, and has a work of separation of 1.35 J/m² for this one", "PbI₂ ends, before relaxing and in one cell of its face, in I, Pb at 1.9 Å", "PrCd ends, before relaxing and in one cell of its face, in Pr, Cd at 1.9 Å", "this PbI₂ is the 4H polytype, with four planes of anions to a repeat", "the potential has no spin, and was given La in place of Pr"], "other_endings": null, "bonding": "shortest distance across 3.26 Å (Pr–I, the film's atom first); contacts within 1.17 times their covalent radii and 0.7 Å of both atoms' shortest: Pr–I 22.1 per nm² at 3.26–3.83 Å", "structure": {"cell_A": [[0.0, 7.915, 0.0], [-11.424, -3.957, 0.0], [0.0, 0.0, 51.2]], "symbols": "I Pb I I Pb I I Pb I I Pb I I Pb I I Pb I I Pb I I Pb I I Pb I I Pb I I Pb I I Pb I I Pb I I Pb I I Pb I I Pb I I Pb I I Pb I I Pb I I Pb I Cd Pr Cd Pr Cd Pr Cd Pr Cd Pr Cd Pr Cd Pr Cd Pr Cd Pr Cd Pr Cd Pr Cd Pr Cd Pr Cd Pr Cd Pr Cd Pr Cd Pr Cd Pr", "substrate_atoms": 60, "positions_from_the_learned_potential_A": [[-9.14, 2.63, 6.69], [-6.86, 1.31, 8.57], [-9.14, -0.0, 10.45], [-6.85, 1.32, 13.78], [-9.14, 2.64, 15.66], [-9.14, 0.0, 17.54], [-9.14, 2.64, 20.84], [-6.85, 1.32, 22.72], [-9.14, 0.0, 24.6], [-6.58, 1.5, 28.12], [-9.74, 2.87, 29.71], [-8.72, 0.83, 32.79], [-4.57, 2.63, 6.69], [-2.29, 1.31, 8.57], [-4.57, -0.0, 10.45], [-2.28, 1.32, 13.78], [-4.57, 2.64, 15.66], [-4.57, 0.0, 17.54], [-4.57, 2.64, 20.84], [-2.28, 1.32, 22.72], [-4.57, 0.0, 24.6], [-2.23, 1.27, 27.81], [-4.31, 1.85, 30.07], [-1.58, 0.88, 32.91], [-6.86, -1.32, 6.69], [-4.57, 5.27, 8.57], [-6.86, 3.95, 10.45], [-4.57, 5.28, 13.78], [-6.85, -1.32, 15.66], [-6.85, 3.96, 17.54], [-6.85, -1.32, 20.84], [-4.57, 5.28, 22.72], [-6.85, 3.96, 24.6], [-4.47, 5.36, 28.12], [-6.02, -0.85, 30.03], [-5.12, 4.74, 32.83], [-0.0, 2.63, 6.69], [-9.14, -2.64, 8.57], [-0.0, 7.91, 10.45], [-9.14, -2.64, 13.78], [-11.42, -1.32, 15.66], [0.0, 0.0, 17.54], [-11.42, -1.32, 20.84], [-9.14, -2.64, 22.72], [0.0, 0.0, 24.6], [-9.05, -2.7, 27.9], [-11.31, -2.22, 29.86], [-8.99, -3.09, 32.8], [-2.29, 6.59, 6.69], [-0.0, 5.27, 8.57], [-2.29, 3.95, 10.45], [-11.42, 1.32, 13.78], [-2.28, 6.6, 15.66], [-2.28, 3.96, 17.54], [-2.28, 6.6, 20.84], [-11.42, 1.32, 22.72], [-2.28, 3.96, 24.6], [-0.04, 5.18, 27.8], [-1.83, 6.77, 29.73], [-1.27, 4.81, 32.81], [-1.32, 0.84, 44.51], [-10.85, 2.82, 42.67], [-1.32, 0.85, 40.69], [-10.83, 2.83, 38.76], [-1.29, 0.84, 36.86], [-10.84, 2.83, 34.78], [-1.32, 4.8, 44.51], [-10.85, -1.14, 42.67], [-1.32, 4.81, 40.69], [-10.84, -1.14, 38.75], [-1.27, 4.82, 36.87], [-10.83, -1.12, 34.78], [-5.13, 0.84, 44.51], [-3.23, 6.78, 42.67], [-5.13, 0.85, 40.69], [-3.23, 6.79, 38.74], [-5.13, 0.84, 36.68], [-3.25, 6.73, 34.89], [-5.13, 4.8, 44.51], [-3.23, 2.82, 42.67], [-5.13, 4.81, 40.69], [-3.24, 2.81, 38.75], [-5.16, 4.81, 36.91], [-3.23, 2.9, 34.94], [-8.94, 0.84, 44.51], [-7.04, -1.14, 42.67], [-8.94, 0.85, 40.69], [-7.04, -1.1, 38.75], [-8.96, 0.85, 36.84], [-7.03, -1.19, 34.87], [-8.94, 4.8, 44.51], [-7.04, 2.82, 42.67], [-8.94, 4.81, 40.69], [-7.04, 2.82, 38.74], [-8.96, 4.8, 36.85], [-7.04, 2.84, 34.87]], "relaxed_positions_A": [[-9.14, 2.63, 6.69], [-6.86, 1.31, 8.57], [-9.14, -0.0, 10.45], [-6.85, 1.32, 13.78], [-9.14, 2.64, 15.66], [-9.14, 0.0, 17.54], [-9.14, 2.64, 20.84], [-6.85, 1.32, 22.72], [-9.14, 0.0, 24.6], [-6.53, 1.51, 28.14], [-9.77, 2.78, 29.58], [-8.52, 0.83, 32.41], [-4.57, 2.63, 6.69], [-2.29, 1.31, 8.57], [-4.57, -0.0, 10.45], [-2.28, 1.32, 13.78], [-4.57, 2.64, 15.66], [-4.57, 0.0, 17.54], [-4.57, 2.64, 20.84], [-2.28, 1.32, 22.72], [-4.57, 0.0, 24.6], [-2.25, 1.28, 27.81], [-4.24, 1.76, 30.16], [-1.79, 0.97, 32.59], [-6.86, -1.32, 6.69], [-4.57, 5.27, 8.57], [-6.86, 3.95, 10.45], [-4.57, 5.28, 13.78], [-6.85, -1.32, 15.66], [-6.85, 3.96, 17.54], [-6.85, -1.32, 20.84], [-4.57, 5.28, 22.72], [-6.85, 3.96, 24.6], [-4.5, 5.33, 28.01], [-6.04, -0.91, 29.96], [-5.19, 4.81, 32.59], [-0.0, 2.63, 6.69], [-9.14, -2.64, 8.57], [-0.0, 7.91, 10.45], [-9.14, -2.64, 13.78], [-11.42, -1.32, 15.66], [0.0, 0.0, 17.54], [-11.42, -1.32, 20.84], [-9.14, -2.64, 22.72], [0.0, 0.0, 24.6], [-9.05, -2.71, 27.89], [-11.32, -2.31, 29.88], [-9.11, -3.08, 32.67], [-2.29, 6.59, 6.69], [-0.0, 5.27, 8.57], [-2.29, 3.95, 10.45], [-11.42, 1.32, 13.78], [-2.28, 6.6, 15.66], [-2.28, 3.96, 17.54], [-2.28, 6.6, 20.84], [-11.42, 1.32, 22.72], [-2.28, 3.96, 24.6], [-0.09, 5.12, 27.76], [-2.07, 6.7, 29.6], [-1.25, 4.88, 32.67], [-1.38, 0.88, 44.09], [-10.9, 2.85, 42.25], [-1.38, 0.88, 40.28], [-10.9, 2.87, 38.43], [-1.38, 0.87, 36.54], [-10.87, 2.85, 34.65], [-1.38, 4.83, 44.09], [-10.9, -1.1, 42.25], [-1.38, 4.84, 40.28], [-10.9, -1.1, 38.4], [-1.38, 4.86, 36.7], [-10.9, -1.09, 34.63], [-5.18, 0.88, 44.09], [-3.28, 6.81, 42.25], [-5.18, 0.88, 40.28], [-3.3, 6.85, 38.4], [-5.18, 0.88, 36.38], [-3.28, 6.81, 34.64], [-5.18, 4.83, 44.09], [-3.28, 2.85, 42.25], [-5.18, 4.84, 40.28], [-3.3, 2.82, 38.41], [-5.2, 4.85, 36.65], [-3.28, 2.96, 34.7], [-8.99, 0.88, 44.09], [-7.09, -1.1, 42.25], [-8.99, 0.88, 40.28], [-7.07, -1.05, 38.4], [-9.0, 0.89, 36.57], [-7.1, -1.15, 34.65], [-8.99, 4.83, 44.09], [-7.09, 2.85, 42.25], [-8.99, 4.84, 40.28], [-7.07, 2.83, 38.4], [-8.98, 4.83, 36.68], [-7.1, 2.85, 34.64]], "largest_force_eV_per_A": 0.061}, "notes_on_the_results": {"warnings": ["A negative barrier's size isn't reliable, since the edges were corrected after the charge had settled, and the k-mesh misses the band's extremum. It means that there is little or no barrier, and that the other is about the gap.", "The joined cell has rearranged, moving an atom of I in PbI₂ by 3.1 Å, and another search could end elsewhere.", "The crystals have begun to react or mix, and the values include that. These atoms have lost at least half of their shortest bonds to their own crystal, and are bonded to the other: 1 I of PbI₂ (from Pb to Pr).", "The comparison with measurements had no search of the whole zone, and took every spin–orbit shift from r²SCAN, so it doesn't test how the edges of PbI₂ are found here."], "why_null": "Values of other_endings that aren't known to be sound are left out."}, "run_times": ["structure search with the learned potential PET-MAD and D3 (96 atoms): 146 s on 16 vCPUs (AMD EPYC).", "r²SCAN+rVV10 potentials and edges of a bulk crystal in our DFT code (6 atoms): 5 s on 16 vCPUs (AMD EPYC).", "HSE06 band edges of a bulk crystal in our DFT code (6 atoms): 16 s on 16 vCPUs (AMD EPYC).", "r²SCAN+rVV10 relaxation of a slab in our DFT code, 2 runs (60 to 96 atoms): 33 to 1,236 s each on 16 vCPUs (AMD EPYC, Intel Xeon).", "r²SCAN+rVV10 single point of a slab in our DFT code, 2 runs (60 to 96 atoms): 170 to 1,551 s each on 16 vCPUs (Intel Xeon).", "r²SCAN+rVV10 relaxation of a slab in our DFT code, 3 runs (36 to 96 atoms): 184 to 1,435 s each on 16 vCPUs (Intel Xeon).", "r²SCAN+rVV10 single point of a slab in our DFT code, 2 runs (36 atoms): 194 to 215 s each on 16 vCPUs (Intel Xeon).", "r²SCAN+rVV10 single point of a slab in our DFT code (96 atoms): 1,364 s on 60 vCPUs (Intel Xeon).", "HSE06 band edges of PbI₂, at listed points and over the zone, in our DFT code (6 atoms): 19 s on 16 vCPUs (Intel Xeon).", "HSE06 band edges of PbI₂ over the zone, without and with spin–orbit coupling, each started from r²SCAN, in our DFT code (6 atoms): 486 s on 16 vCPUs (Intel Xeon)."]}